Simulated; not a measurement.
{"series": "Reactions with AlCl3 in the gas: exchange of ligands, by its Al–Cl, at a precursor's CH3O", "what_changes": "the precursor, which may be a fragment of one or the product of its earlier exchanges, and may never have been made", "about": "These values are gathered from the members' own records, and the series may have further members that aren't given here. A pair of members is compared in the methods that have both. The methods disagree on it if two put it in opposite orders, each by more than any stated margin, and it's otherwise too close to tell if one is within that margin. Signs are counted likewise. A percentage is null where the mean size is within the margin. Agreement between methods doesn't show that they're right.", "quantities": [{"quantity": "the reaction's enthalpy at 298 K, in kJ/mol", "methods_and_checks": ["Single points in def2-TZVPD in PySCF, on ωB97X-D3(BJ) structures (or in a few cases ωB97X-V's) that the learned potential OrbMol-v2 proposed, with harmonic thermal terms. Each is one reaction of free molecules in the gas, which was listed by rule, and the pair may react faster in another way. Against measurements on small molecules, ωB97M-V missed three of our five marks. Its reaction enthalpies are off by 7 kJ/mol on average (8%) in 27 cases with no transition metal, which passed, and by 20 (24%) in 14 with one, which missed. Its 16 rates of abstraction are off threefold on average, which passed. Its 12 other rates are off twentyfold, and their changes between like cases by 106%, which missed. The worst are its only two of transition metals: Ti(NMe2)4 with NH3 is ten million times too slow, for no known reason, and Fe(CO)4 with H2, which changes spin, 20,000 times too fast. Its 20 activation energies are off by 7 kJ/mol (42%), which missed. In that order CCSD(T), which lacks that Ti case, is off by 6%, 16%, elevenfold, eightfold and 21%. Four more cases have no calculated rate. Nearly all the rates are of silanes and germanes, and none is of Mo, W, Ru, Rh or Ir, nor of an exchange between centres, a silylation, an addition to an oxo or a transfer of O."], "members": [{"member": "Hf(CH3O)4 + AlCl3 → Hf(CH3O)3Cl + Al(CH3O)Cl2", "note": "Its own record has doubts.", "ωB97M-V": -22.4, "PW6B95-D3(BJ)": -21.8, "PBE0-D3(BJ)": -21.5, "r²SCAN-D4": -23.7}, {"member": "Nb(CH3O)5 + AlCl3 → Nb(CH3O)4Cl + Al(CH3O)Cl2", "note": "Its own record has doubts.", "ωB97M-V": -19.3, "PW6B95-D3(BJ)": -23.5, "PBE0-D3(BJ)": -21.6, "r²SCAN-D4": -20.6}, {"member": "Si(OCH3)4 + AlCl3 → SiCl(OCH3)3 + Al(CH3O)Cl2", "note": "Its own record has doubts.", "ωB97M-V": 25.3, "PW6B95-D3(BJ)": 23.9, "PBE0-D3(BJ)": 23.8, "r²SCAN-D4": 24.5}, {"member": "Ta(CH3O)5 + AlCl3 → Ta(CH3O)4Cl + Al(CH3O)Cl2", "note": "Its own record has doubts.", "ωB97M-V": -14.5, "PW6B95-D3(BJ)": -18.4, "PBE0-D3(BJ)": -16.9, "r²SCAN-D4": -16.6}], "agreement": {"margin": 4.0, "all methods": {"on_each_member's_sign": {"agree": 4, "disagree": 0}, "on_each_pair's_order": {"agree": 3, "disagree": 0, "too_close_to_tell": 3}}, "PW6B95-D3(BJ) against ωB97M-V": {"on_each_member's_sign": {"agree": 4, "disagree": 0}, "on_each_pair's_order": {"agree": 4, "disagree": 0, "too_close_to_tell": 2}, "mean_difference": -2.23, "mean_absolute_difference_as_percent_of_the_mean_size": 12.4, "mean_absolute_difference_in_changes_between_members_as_percent_of_their_mean_size": 11.4}, "PBE0-D3(BJ) against ωB97M-V": {"on_each_member's_sign": {"agree": 4, "disagree": 0}, "on_each_pair's_order": {"agree": 5, "disagree": 0, "too_close_to_tell": 1}, "mean_difference": -1.33, "mean_absolute_difference_as_percent_of_the_mean_size": 8.7, "mean_absolute_difference_in_changes_between_members_as_percent_of_their_mean_size": 7.2}, "r²SCAN-D4 against ωB97M-V": {"on_each_member's_sign": {"agree": 4, "disagree": 0}, "on_each_pair's_order": {"agree": 4, "disagree": 0, "too_close_to_tell": 2}, "mean_difference": -1.38, "mean_absolute_difference_as_percent_of_the_mean_size": 6.7, "mean_absolute_difference_in_changes_between_members_as_percent_of_their_mean_size": 2.6}}}]}